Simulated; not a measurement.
{"material": "Pm-3m Ti₃AlC(100) on F-43m AlSb(110)", "family": "metals on semiconductors and insulators", "design": {"substrate": "AlSb", "film": "Ti3AlC", "fit": 1}, "method": "One abrupt interface between two stoichiometric slabs in vacuum, at 0 K, with the film strained to the substrate. Indices are on the axes of each space group's standard setting. Each crystal was relaxed beforehand in r²SCAN+rVV10 in VASP. The learned potential PET-MAD ranked its faces and endings, and with D3 chose the arrangement, and but for magnetic metals and some other magnets set the film's thinning and inner displacements and each slab's far face, which DFT holds as they are. r²SCAN+rVV10 in our DFT code (PAW, 480 eV, dipole correction) relaxed up to 6 Å on each side of the interface, and the same atoms of each slab alone, for up to three pairs of endings. The values are those of the pair with the highest work of separation less the cost of its two cuts, which is the potential's less what the bare slabs gain in DFT. Band edges are those of the unstrained bulk crystals in HSE06, plus any spin–orbit shift from r²SCAN in VASP, lined up by the atoms' potentials in each slab's middle, and followed to the interface along any field there.", "check_against_measurements": {"summary": "The barriers were compared with published measurements on 249 pairs, whatever face was measured and with a pair's two barriers related by its measured gap, and were 0.45 eV off for electrons and 0.53 for holes (root mean square), with the largest misses on wide gaps. Their differences between two substrates under one metal beat predicting none, though for electrons only narrowly without the gaps of over 5 eV, but those between two metals on one substrate didn't: they were 0.44 eV off against 0.38, though 70% of those measured at 0.2 eV or more had the right sign. The works were compared with those of 62 pairs, mostly from liquid drops on ceramics or glass and then raised by 28% (the median by which the solid metals' calculated surface energies exceed their liquids' measured surface tensions), and were 0.76 J/m² too high on average, most of all on nitrides, SiC and diamond, and their differences were worse than predicting none (1.04 against 0.54 J/m²). The dipole is unchecked. Where two metals' barriers were calculated to differ by 0.65 eV or more, the measured difference was typically a third of that, so a ranking of metals is the calculation's, and may not hold in real contacts. The 25 electron barriers that were calculated at 0.6 eV or less, with 1.5 eV or more for holes, were 0.5 eV too low on average. About a fifth of the library was added after this comparison: most of its magnets, ordered alloys and semimetals, every crystal of over 24 atoms, and those with Pr, Nd or a noble gas. Eleven electron barriers with those metals, seven of them Cr's, were then 0.77 eV off, or 0.43 without Cr on BN, which was 2.2 eV too low. Three more were stopped unfinished.", "properties": {"electron barrier": {"bar": "missed, with an error in a change of substrate of 0.63 eV, against a bar of 0.40 and 1.31 for predicting no change", "least_change_taken_as_resolved": "0.65 eV"}, "hole barrier": {"bar": "missed, with an error in a change of substrate of 0.80 eV, against a bar of 0.40 and 1.71 for predicting no change", "least_change_taken_as_resolved": "0.8 eV"}}, "failed": {"a barrier's change between two metals on one substrate": "an error of 0.44 eV, against a bar of 0.40 and 0.38 for predicting no change", "work of separation": "an error in a change of 1.04 J/m², against a bar of 0.45 and 0.54 for predicting no change"}}, "known_limit": "Against measurements of liquid metals on crystals with a gap, this method's works of separation did worse than predicting no change. They are those of ideal, clean faces, and can be many times the measured ones, above all on diamond, SiC and nitrides. Our DFT code often warns that a k-mesh, which is shifted off Γ, lacks the crystal's symmetry. For 107 bulk crystals with that warning, the HSE06 gaps were within 0.1 eV of VASP's. Its effect on the slabs is untested.", "warnings": ["Nothing tests how far the two crystals would react in time, or whether this interface could be grown. Other faces, endings or oxygen contents can give very different values."], "substrate": {"formula": "AlSb", "space_group": "F-43m", "lattice_lengths_A": [6.165, 6.165, 6.165], "face": "(110)", "cells_in_the_ending": 1, "outer_planes_before_relaxing": "AlSb, AlSb at 2.2 Å", "on_the_relaxed_bare_face": "each element's outermost atom lies at a depth of 0.0 Å for Sb and 0.8 Å for Al", "hse06_gap_eV": 1.55, "r2scan_rvv10_gap_without_spin_orbit_coupling_eV": 1.45, "spin_orbit_coupling_included": true, "bare_ionisation_energy_eV": 5.07, "bare_electron_affinity_eV": 3.51}, "film": {"formula": "Ti3AlC", "space_group": "Pm-3m", "lattice_lengths_A": [4.163, 4.163, 4.163], "face": "(100)", "cells_in_the_ending": 1, "outer_planes_before_relaxing": "Ti₂C, TiAl at 2.1 Å", "on_the_relaxed_bare_face": "each element's outermost atom lies at a depth of 0.0 Å for C, 0.3 Å for Ti and 2.2 Å for Al", "note": "The lattice lengths are the unstrained crystal's, and the bare levels the strained film's.", "bare_work_function_eV": 4.39}, "fit": "3 cells of Ti₃AlC(100) on 2 of AlSb(110), with [010] along [1-10], in 53.8 Å² and 89 atoms; the film is strained by +4.7% and −1.3% in the plane and −0.8% along its normal", "values": {"electron_barrier_eV": 0.6, "hole_barrier_eV": 0.96, "work_of_separation_J_per_m2": 1.94, "shortest_distance_across_A": 1.93, "interface_dipole_eV": 0.28}, "standard_errors": {}, "definitions": {"electron_barrier_eV": "The substrate's conduction edge less the Fermi level.", "hole_barrier_eV": "The Fermi level less the substrate's valence edge.", "work_of_separation_J_per_m2": "The energy to part the interface into two relaxed slabs, with the film still strained.", "shortest_distance_across_A": "The shortest distance between an atom of the substrate and one of the film.", "interface_dipole_eV": "How far joining raises the film's levels against the substrate's, from where a common vacuum level puts them."}, "search": ["the learned potential PET-MAD, with D3's dispersion, relaxed 32 placings of 2 pairs of endings, and has a work of separation of 2.20 J/m² for this one", "AlSb ends, before relaxing and in one cell of its face, in AlSb, AlSb at 2.2 Å", "Ti₃AlC ends, before relaxing and in one cell of its face, in Ti₂C, TiAl at 2.1 Å"], "other_endings": ["in the same DFT with Ti₃AlC ending in TiAl, Ti₂C at 2.1 Å, which ranks 0.33 J/m² behind: electron barrier 0.96 eV, hole barrier 0.59 eV, dipole −0.85 eV and work of separation 1.61 J/m², with a bare work function of 3.63 eV for Ti₃AlC and Ti–Al nearest across (its joined cell's furthest atom, of Al, moved 0.94 Å)"], "bonding": "shortest distance across 1.93 Å (C–Al, the film's atom first); contacts within 1.17 times their covalent radii and 0.7 Å of both atoms' shortest: C–Al 3.7 per nm² at 1.93–1.97 Å, Ti–Al 1.9 per nm² at 2.64 Å, Ti–Sb 14.9 per nm² at 2.84–3.19 Å", "structure": {"cell_A": [[4.359, 0.0, 0.0], [0.0, 12.33, 0.0], [0.0, 0.0, 48.0]], "symbols": "Al Sb Al Sb Al Sb Al Sb Al Sb Al Sb Al Sb Al Sb Al Sb Al Sb Al Sb Al Sb Al Sb Al Sb Al Sb Al Sb Al Sb Al Sb Al Sb Al Sb Al Sb Al Sb Ti Al Ti Ti C Ti Al Ti Ti C Ti Al Ti Ti C Ti Al Ti Ti C Ti Al Ti Ti C Ti Al Ti Ti C Ti Al Ti Ti C Ti Al Ti Ti C Ti Al Ti Ti C", "substrate_atoms": 44, "positions_from_the_learned_potential_A": [[4.35, 0.49, 7.69], [2.18, 1.73, 6.88], [2.18, 3.06, 9.21], [0.0, 4.61, 9.35], [4.36, 0.02, 11.51], [2.18, 1.57, 11.46], [2.18, 3.08, 13.66], [0.0, 4.62, 13.66], [0.0, 0.0, 15.84], [2.18, 1.54, 15.84], [2.18, 3.08, 18.02], [0.0, 4.62, 18.02], [0.0, 0.0, 20.2], [2.18, 1.54, 20.2], [2.18, 3.08, 22.38], [0.0, 4.62, 22.38], [0.0, 12.15, 24.65], [2.18, 1.33, 24.44], [2.18, 3.13, 26.29], [4.36, 4.58, 26.31], [0.01, 0.49, 28.95], [2.18, 2.41, 28.81], [4.35, 6.65, 7.69], [2.18, 7.9, 6.88], [2.18, 9.22, 9.21], [0.0, 10.77, 9.35], [4.36, 6.19, 11.51], [2.18, 7.74, 11.46], [2.18, 9.25, 13.66], [0.0, 10.79, 13.66], [0.0, 6.17, 15.84], [2.18, 7.71, 15.84], [2.18, 9.25, 18.02], [0.0, 10.79, 18.02], [0.0, 6.17, 20.2], [2.18, 7.71, 20.2], [2.18, 9.25, 22.38], [0.0, 10.79, 22.38], [4.35, 6.37, 24.42], [2.17, 7.87, 24.65], [2.18, 9.19, 27.02], [0.0, 10.82, 27.06], [4.36, 5.22, 28.83], [2.18, 7.14, 28.89], [0.0, 4.79, 41.12], [2.19, 6.85, 41.02], [2.18, 4.79, 39.09], [0.01, 6.85, 39.13], [0.01, 4.79, 39.13], [0.01, 4.79, 37.07], [2.18, 6.85, 37.06], [2.18, 4.78, 35.02], [0.01, 6.83, 35.04], [0.0, 4.79, 34.99], [0.01, 4.76, 32.92], [2.18, 6.81, 32.92], [2.18, 4.74, 30.84], [0.01, 6.92, 30.92], [4.36, 4.82, 30.78], [0.0, 0.68, 41.12], [2.19, 2.74, 41.02], [2.18, 0.68, 39.09], [0.01, 2.74, 39.13], [0.01, 0.68, 39.13], [0.01, 0.68, 37.07], [2.18, 2.74, 37.06], [2.18, 0.72, 35.02], [0.01, 2.75, 35.06], [0.0, 0.69, 35.02], [0.0, 0.83, 33.0], [2.18, 2.78, 32.91], [2.18, 0.62, 31.07], [0.0, 2.74, 30.8], [0.0, 0.63, 30.9], [0.0, 8.9, 41.12], [2.19, 10.96, 41.02], [2.18, 8.9, 39.09], [0.01, 10.96, 39.13], [0.01, 8.9, 39.13], [0.01, 8.9, 37.07], [2.18, 10.96, 37.06], [2.18, 8.87, 35.04], [0.01, 10.96, 34.97], [0.0, 8.89, 35.03], [0.0, 8.79, 33.02], [2.18, 10.96, 33.04], [2.18, 8.96, 31.06], [0.0, 10.94, 31.28], [0.0, 8.98, 30.9]], "relaxed_positions_A": [[4.35, 0.49, 7.69], [2.18, 1.73, 6.88], [2.18, 3.06, 9.21], [0.0, 4.61, 9.35], [4.36, 0.02, 11.51], [2.18, 1.57, 11.46], [2.18, 3.08, 13.66], [0.0, 4.62, 13.66], [0.0, 0.0, 15.84], [2.18, 1.54, 15.84], [2.18, 3.08, 18.02], [0.0, 4.62, 18.02], [0.0, 0.0, 20.2], [2.18, 1.54, 20.2], [2.18, 3.08, 22.38], [0.0, 4.62, 22.38], [0.0, 12.16, 24.66], [2.18, 1.34, 24.43], [2.18, 3.11, 26.32], [4.36, 4.57, 26.34], [0.0, 0.45, 29.01], [2.18, 2.39, 28.85], [4.35, 6.65, 7.69], [2.18, 7.9, 6.88], [2.18, 9.22, 9.21], [0.0, 10.77, 9.35], [4.36, 6.19, 11.51], [2.18, 7.74, 11.46], [2.18, 9.25, 13.66], [0.0, 10.79, 13.66], [0.0, 6.17, 15.84], [2.18, 7.71, 15.84], [2.18, 9.25, 18.02], [0.0, 10.79, 18.02], [0.0, 6.17, 20.2], [2.18, 7.71, 20.2], [2.18, 9.25, 22.38], [0.0, 10.79, 22.38], [4.36, 6.36, 24.44], [2.18, 7.88, 24.66], [2.18, 9.22, 27.05], [0.0, 10.85, 27.06], [4.36, 5.32, 28.83], [2.18, 7.15, 28.89], [0.0, 4.78, 41.18], [2.18, 6.84, 41.08], [2.18, 4.78, 39.15], [0.0, 6.83, 39.19], [0.0, 4.78, 39.19], [0.0, 4.78, 37.13], [2.18, 6.84, 37.12], [2.18, 4.78, 35.08], [0.0, 6.82, 35.1], [0.0, 4.78, 35.02], [0.0, 4.7, 32.91], [2.18, 6.81, 32.97], [2.18, 4.66, 30.89], [0.0, 6.94, 30.92], [4.36, 4.84, 30.74], [0.0, 0.67, 41.18], [2.18, 2.73, 41.08], [2.18, 0.67, 39.15], [0.0, 2.72, 39.19], [0.0, 0.67, 39.19], [0.0, 0.67, 37.13], [2.18, 2.73, 37.12], [2.18, 0.73, 35.07], [0.0, 2.74, 35.13], [0.0, 0.68, 35.07], [0.0, 0.88, 33.03], [2.18, 2.76, 32.98], [2.18, 0.66, 31.1], [0.0, 2.73, 30.78], [0.0, 0.62, 30.93], [0.0, 8.89, 41.18], [2.18, 10.95, 41.08], [2.18, 8.89, 39.15], [0.0, 10.94, 39.19], [0.0, 8.89, 39.19], [0.0, 8.89, 37.13], [2.18, 10.95, 37.12], [2.18, 8.84, 35.08], [0.0, 10.95, 34.97], [0.0, 8.89, 35.08], [0.0, 8.73, 33.03], [2.18, 10.96, 33.11], [2.18, 8.95, 31.09], [0.0, 10.95, 31.4], [0.0, 9.02, 30.89]], "largest_force_eV_per_A": 0.073}, "run_times": ["structure search with the learned potential PET-MAD and D3 (89 atoms): 205 s on 16 vCPUs (AMD EPYC).", "r²SCAN+rVV10 potentials and edges of a bulk crystal in our DFT code (2 atoms): 8 s on 16 vCPUs (AMD EPYC).", "HSE06 band edges of a bulk crystal in our DFT code (2 atoms): 15 s on 16 vCPUs (AMD EPYC).", "r²SCAN+rVV10 relaxation of a slab in our DFT code, 5 runs (44 to 89 atoms): 38 to 166 s each on 16 vCPUs (Intel Xeon).", "r²SCAN+rVV10 single point of a slab in our DFT code, 5 runs (44 to 89 atoms): 35 to 237 s each on 16 vCPUs (AMD EPYC, Intel Xeon)."]}